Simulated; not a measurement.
{"material": "C2/m Ni₃Sn₄(001) on P4/nmm BaHI(001)", "family": "metals on semiconductors and insulators", "design": {"substrate": "BaHI", "film": "Ni3Sn4", "fit": 1}, "method": "One abrupt interface between two stoichiometric slabs in vacuum, at 0 K, with the film strained to the substrate. Each crystal was relaxed beforehand in r²SCAN+rVV10 in VASP. The learned potential PET-MAD ranked its faces and endings, and with D3 chose the arrangement, and but for a ferromagnet set the film's thinning and inner displacements and each slab's far face, which DFT holds as they are. r²SCAN+rVV10 in our DFT code (PAW, 480 eV, dipole correction) relaxed up to 6 Å on each side of the interface, and the same atoms of each slab alone, for up to three pairs of endings. The values are those of the pair with the highest work of separation less what its two cuts cost in the potential. Band edges are those of the unstrained bulk crystals in HSE06, plus any spin–orbit shift from r²SCAN in VASP, lined up by the atoms' potentials in each slab's middle, and followed to the interface along any field there.", "check_against_measurements": {"summary": "The barriers were compared with published measurements on 249 pairs, whatever face was measured and with a pair's two barriers related by its measured gap, and were 0.45 eV off for electrons and 0.53 for holes (root mean square), with the largest misses on wide gaps. Their differences between two substrates under one metal beat predicting none, though for electrons only narrowly without the gaps of over 5 eV, but those between two metals on one substrate didn't: they were 0.44 eV off against 0.38, though 70% of those measured at 0.2 eV or more had the right sign. The works were compared with those of 62 pairs, mostly from liquid drops on ceramics or glass and then raised by 28% (the median by which the solid metals' calculated surface energies exceed their liquids' measured surface tensions), and were 0.76 J/m² too high on average, most of all on nitrides, SiC and diamond, and their differences were worse than predicting none (1.04 against 0.54 J/m²). The dipole is unchecked. Where two metals' barriers were calculated to differ by 0.65 eV or more, the measured difference was typically a third of that, so a ranking of metals is the calculation's, and may not hold in real contacts. The 25 electron barriers that were calculated at 0.6 eV or less, with 1.5 eV or more for holes, were 0.5 eV too low on average. About a fifth of the library was added after this comparison: most of its magnets, ordered alloys and semimetals, every crystal of over 24 atoms, and those with Pr, Nd or a noble gas. Eleven electron barriers with those metals, seven of them Cr's, were then 0.77 eV off, or 0.43 without Cr on BN, which was 2.2 eV too low. Three more were stopped unfinished.", "properties": {"electron barrier": {"bar": "missed, with an error in a change of substrate of 0.63 eV, against a bar of 0.40 and 1.31 for predicting no change", "least_change_taken_as_resolved": "0.65 eV"}, "hole barrier": {"bar": "missed, with an error in a change of substrate of 0.80 eV, against a bar of 0.40 and 1.71 for predicting no change", "least_change_taken_as_resolved": "0.8 eV"}}, "failed": {"a barrier's change between two metals on one substrate": "an error of 0.44 eV, against a bar of 0.40 and 0.38 for predicting no change", "work of separation": "an error in a change of 1.04 J/m², against a bar of 0.45 and 0.54 for predicting no change"}}, "known_limit": "Against measurements of liquid metals on crystals with a gap, this method's works of separation did worse than predicting no change. They are those of ideal, clean faces, and can be many times the measured ones, above all on diamond, SiC and nitrides.", "warnings": ["Nothing tests whether the two crystals would react, or whether this interface could be grown. Other faces, endings or oxygen contents can give very different values."], "substrate": {"formula": "BaHI", "space_group": "P4/nmm", "lattice_lengths_A": [4.715, 4.715, 7.7], "face": "(001)", "cells_in_the_ending": 1, "outer_planes_before_relaxing": "I, Ba at 1.3 Å, H₂ at 2.6 Å", "hse06_gap_eV": 3.49, "spin_orbit_coupling_included": true, "bare_ionisation_energy_eV": 6.09, "bare_electron_affinity_eV": 2.6}, "film": {"formula": "Ni3Sn4", "space_group": "C2/m", "lattice_lengths_A": [12.135, 4.041, 5.201], "face": "(001)", "cells_in_the_ending": 1, "outer_planes_before_relaxing": "NiSn, Sn at 0.7 Å, Ni at 1.7 Å, Sn at 2.6 Å", "bare_work_function_eV": 4.4}, "fit": "5 cells of Ni₃Sn₄(001) on 6 of BaHI(001), with [1-10] along [110], in 133.4 Å² and 213 atoms; the film is strained by +4.4% and +4.2% in the plane and −3.0% along its normal", "values": {"electron_barrier_eV": 1.33, "hole_barrier_eV": 2.16, "work_of_separation_J_per_m2": 0.3, "shortest_distance_across_A": 2.73, "interface_dipole_eV": 0.47}, "standard_errors": {}, "definitions": {"electron_barrier_eV": "The substrate's conduction edge less the Fermi level.", "hole_barrier_eV": "The Fermi level less the substrate's valence edge.", "work_of_separation_J_per_m2": "The energy to part the interface into two relaxed slabs, with the film still strained.", "shortest_distance_across_A": "The shortest distance between an atom of the substrate and one of the film.", "interface_dipole_eV": "How far joining raises the film's levels against the substrate's, from where a common vacuum level puts them."}, "search": ["the learned potential PET-MAD, with D3's dispersion, relaxed 32 placings, and has a work of separation of 0.32 J/m² for this one", "BaHI ends, before relaxing and in one cell of its face, in I, Ba at 1.3 Å, H₂ at 2.6 Å", "Ni₃Sn₄ ends, before relaxing and in one cell of its face, in NiSn, Sn at 0.7 Å, Ni at 1.7 Å, Sn at 2.6 Å"], "other_endings": [], "bonding": "shortest distance across 2.73 Å (Ni–I, the film's atom first); contacts within 1.17 times their covalent radii and 0.7 Å of both atoms' shortest: Ni–I 1.5 per nm² at 2.73–2.74 Å, Sn–Ba 0.7 per nm² at 3.97 Å", "structure": {"cell_A": [[4.715, 4.715, 0.0], [-14.144, 14.144, 0.0], [0.0, 0.0, 50.4]], "symbols": "I Ba H H Ba I I Ba H H Ba I I Ba H H Ba I I Ba H H Ba I I Ba H H Ba I I Ba H H Ba I I Ba H H Ba I I Ba H H Ba I I Ba H H Ba I I Ba H H Ba I I Ba H H Ba I I Ba H H Ba I I Ba H H Ba I I Ba H H Ba I I Ba H H Ba I I Ba H H Ba I I Ba H H Ba I I Ba H H Ba I Ni Sn Sn Ni Sn Sn Ni Ni Sn Sn Ni Sn Sn Ni Ni Sn Sn Ni Sn Sn Ni Ni Sn Sn Ni Sn Sn Ni Ni Sn Sn Ni Sn Sn Ni Ni Sn Sn Ni Sn Sn Ni Ni Sn Sn Ni Sn Sn Ni Ni Sn Sn Ni Sn Sn Ni Ni Sn Sn Ni Sn Sn Ni Ni Sn Sn Ni Sn Sn Ni Ni Sn Sn Ni Sn Sn Ni Ni Sn Sn Ni Sn Sn Ni Ni Sn Sn Ni Sn Sn Ni Ni Sn Sn Ni Sn Sn Ni Ni Sn Sn Ni Sn Sn Ni", "substrate_atoms": 108, "positions_from_the_learned_potential_A": [[-7.07, 9.43, 7.23], [-9.43, 11.79, 8.64], [-4.71, 14.14, 9.94], [-7.08, 11.78, 9.94], [-7.08, 9.43, 11.27], [-9.43, 11.79, 12.54], [-7.07, 9.43, 14.98], [-9.43, 11.79, 16.28], [-4.71, 14.14, 17.61], [-7.07, 11.79, 17.61], [-7.07, 9.43, 18.94], [-9.43, 11.79, 20.24], [-7.07, 9.43, 22.68], [-9.42, 11.78, 23.91], [-9.41, 9.43, 25.24], [-7.05, 11.8, 25.23], [-7.08, 9.52, 26.59], [-9.44, 11.83, 27.7], [-7.07, 14.14, 7.23], [-9.43, 16.5, 8.64], [-9.43, 14.14, 9.94], [-7.08, 16.5, 9.94], [-7.08, 14.15, 11.27], [-9.43, 16.5, 12.54], [-7.07, 14.14, 14.98], [-9.43, 16.5, 16.28], [-9.43, 14.14, 17.61], [-7.07, 16.5, 17.61], [-7.07, 14.14, 18.94], [-9.43, 16.5, 20.24], [-7.07, 14.14, 22.68], [-9.45, 16.49, 23.9], [-9.42, 14.14, 25.17], [-7.08, 16.47, 25.18], [-7.08, 14.16, 26.51], [-9.42, 16.43, 27.63], [-2.36, 4.71, 7.23], [-4.71, 7.07, 8.64], [0.0, 9.43, 9.94], [-2.36, 7.07, 9.94], [-2.36, 4.72, 11.27], [-4.71, 7.07, 12.54], [-2.36, 4.71, 14.98], [-4.71, 7.07, 16.28], [-0.0, 9.43, 17.61], [-2.36, 7.07, 17.61], [-2.36, 4.71, 18.94], [-4.71, 7.07, 20.24], [-2.36, 4.71, 22.68], [-4.7, 7.09, 23.99], [-4.7, 4.75, 25.36], [-2.36, 7.08, 25.34], [-2.34, 4.68, 26.8], [-4.71, 7.23, 27.74], [-2.36, 9.43, 7.23], [-4.71, 11.79, 8.64], [-4.71, 9.43, 9.94], [-2.36, 11.78, 9.94], [-2.36, 9.43, 11.27], [-4.71, 11.79, 12.54], [-2.36, 9.43, 14.98], [-4.71, 11.79, 16.28], [-4.71, 9.43, 17.61], [-2.36, 11.79, 17.61], [-2.36, 9.43, 18.94], [-4.71, 11.79, 20.24], [-2.36, 9.43, 22.68], [-4.71, 11.81, 23.91], [-4.69, 9.52, 25.31], [-2.4, 11.81, 25.33], [-2.36, 9.5, 26.66], [-4.82, 11.99, 27.9], [-11.79, 14.14, 7.23], [-0.0, 2.36, 8.64], [-9.43, 18.86, 9.94], [2.35, 2.35, 9.94], [-11.79, 14.15, 11.27], [-0.0, 2.36, 12.54], [-11.79, 14.14, 14.98], [-0.0, 2.36, 16.28], [0.0, 0.0, 17.61], [2.36, 2.36, 17.61], [-11.79, 14.14, 18.94], [-0.0, 2.36, 20.24], [-11.79, 14.14, 22.68], [-0.03, 2.35, 23.93], [4.67, 4.69, 25.23], [2.31, 2.34, 25.25], [-11.77, 14.07, 26.45], [0.09, 2.04, 27.89], [2.36, 4.71, 7.23], [-0.0, 7.07, 8.64], [0.0, 4.71, 9.94], [2.35, 7.07, 9.94], [2.35, 4.72, 11.27], [0.0, 7.07, 12.54], [2.36, 4.71, 14.98], [0.0, 7.07, 16.28], [-0.0, 4.71, 17.61], [2.36, 7.07, 17.61], [2.36, 4.71, 18.94], [0.0, 7.07, 20.24], [2.36, 4.71, 22.68], [-0.01, 7.08, 24.02], [-0.03, 4.63, 25.36], [-2.32, 2.34, 25.35], [2.34, 4.65, 26.59], [0.01, 7.04, 27.76], [-9.28, 15.33, 43.14], [-8.85, 17.9, 43.17], [-9.81, 12.7, 42.77], [-7.25, 16.34, 41.79], [-9.48, 15.22, 40.74], [-12.46, 13.74, 40.26], [-10.02, 12.6, 40.08], [-10.56, 14.69, 38.51], [-9.96, 17.35, 38.39], [-11.09, 12.06, 37.78], [-8.55, 15.67, 36.86], [-10.72, 14.57, 35.94], [-9.03, 17.77, 35.33], [-11.25, 11.95, 35.22], [-11.77, 14.04, 33.6], [-9.33, 12.91, 33.47], [-7.57, 16.13, 32.97], [-9.78, 15.04, 31.93], [-11.89, 13.93, 30.92], [-10.03, 17.32, 30.71], [-7.74, 16.04, 30.52], [2.98, 4.95, 43.14], [-1.31, 2.81, 43.17], [-11.7, 16.47, 42.77], [0.29, 1.25, 41.79], [2.78, 4.85, 40.74], [-0.2, 3.37, 40.26], [-11.9, 16.37, 40.08], [1.69, 4.32, 38.51], [2.3, 6.98, 38.39], [1.16, 1.69, 37.78], [3.71, 5.3, 36.86], [1.54, 4.2, 35.94], [-1.48, 2.69, 35.33], [1.01, 1.57, 35.22], [0.47, 3.66, 33.65], [-11.23, 16.69, 33.5], [0.01, 1.1, 32.87], [2.45, 4.72, 31.9], [0.23, 3.77, 31.0], [2.12, 6.93, 30.61], [-0.24, 1.07, 30.41], [-3.62, 4.01, 43.14], [-3.19, 6.58, 43.17], [0.56, 6.1, 42.77], [-1.6, 5.02, 41.79], [-3.83, 3.91, 40.74], [-2.08, 7.14, 40.26], [0.35, 6.0, 40.08], [-0.19, 8.09, 38.51], [-4.3, 6.03, 38.39], [-0.72, 5.46, 37.78], [-2.89, 4.36, 36.86], [-0.35, 7.97, 35.94], [-3.37, 6.46, 35.33], [-0.88, 5.35, 35.22], [-1.45, 7.42, 33.65], [1.02, 6.28, 33.52], [-1.98, 4.8, 33.02], [0.51, 8.37, 32.03], [-1.65, 7.33, 30.99], [-4.48, 5.84, 30.72], [-2.19, 4.74, 30.58], [-5.51, 7.78, 43.14], [-5.08, 10.35, 43.17], [-1.33, 9.87, 42.77], [-3.48, 8.79, 41.79], [-5.71, 7.68, 40.74], [-3.97, 10.91, 40.26], [-1.53, 9.77, 40.08], [-6.79, 7.15, 38.51], [-6.19, 9.8, 38.39], [-2.61, 9.23, 37.78], [-4.78, 8.13, 36.86], [-6.95, 7.03, 35.94], [-5.26, 10.23, 35.33], [-2.76, 9.12, 35.22], [-3.33, 11.2, 33.64], [-0.9, 10.06, 33.55], [-3.88, 8.55, 32.98], [-6.06, 7.44, 31.96], [-3.44, 10.97, 31.02], [-6.48, 9.6, 30.5], [-4.06, 8.46, 30.52], [-7.39, 11.55, 43.14], [-6.97, 14.13, 43.17], [-7.93, 8.93, 42.77], [-5.37, 12.57, 41.79], [-7.6, 11.45, 40.74], [-5.86, 14.68, 40.26], [-8.13, 8.83, 40.08], [-8.68, 10.92, 38.51], [-8.07, 13.58, 38.39], [-4.49, 13.0, 37.78], [-6.66, 11.9, 36.86], [-8.83, 10.8, 35.94], [-7.14, 14.0, 35.33], [-4.65, 12.89, 35.22], [-9.89, 10.26, 33.64], [-7.43, 9.15, 33.46], [-5.67, 12.37, 32.89], [-7.89, 11.3, 31.92], [-10.03, 10.19, 30.98], [-8.14, 13.48, 30.55], [-5.82, 12.21, 30.42]], "relaxed_positions_A": [[-7.07, 9.43, 7.23], [-9.43, 11.79, 8.64], [-4.71, 14.14, 9.94], [-7.08, 11.78, 9.94], [-7.08, 9.43, 11.27], [-9.43, 11.79, 12.54], [-7.07, 9.43, 14.98], [-9.43, 11.79, 16.28], [-4.71, 14.14, 17.61], [-7.07, 11.79, 17.61], [-7.07, 9.43, 18.94], [-9.43, 11.79, 20.24], [-7.07, 9.43, 22.68], [-9.42, 11.77, 23.93], [-9.42, 9.42, 25.23], [-7.05, 11.79, 25.22], [-7.09, 9.5, 26.61], [-9.46, 11.82, 27.71], [-7.07, 14.14, 7.23], [-9.43, 16.5, 8.64], [-9.43, 14.14, 9.94], [-7.08, 16.5, 9.94], [-7.08, 14.15, 11.27], [-9.43, 16.5, 12.54], [-7.07, 14.14, 14.98], [-9.43, 16.5, 16.28], [-9.43, 14.14, 17.61], [-7.07, 16.5, 17.61], [-7.07, 14.14, 18.94], [-9.43, 16.5, 20.24], [-7.07, 14.14, 22.68], [-9.45, 16.49, 23.9], [-9.43, 14.14, 25.17], [-7.09, 16.48, 25.17], [-7.09, 14.15, 26.49], [-9.43, 16.41, 27.67], [-2.36, 4.71, 7.23], [-4.71, 7.07, 8.64], [0.0, 9.43, 9.94], [-2.36, 7.07, 9.94], [-2.36, 4.72, 11.27], [-4.71, 7.07, 12.54], [-2.36, 4.71, 14.98], [-4.71, 7.07, 16.28], [0.0, 9.43, 17.61], [-2.36, 7.07, 17.61], [-2.36, 4.71, 18.94], [-4.71, 7.07, 20.24], [-2.36, 4.71, 22.68], [-4.7, 7.09, 24.0], [-4.71, 4.74, 25.34], [-2.35, 7.08, 25.32], [-2.33, 4.67, 26.71], [-4.71, 7.19, 27.77], [-2.36, 9.43, 7.23], [-4.71, 11.79, 8.64], [-4.71, 9.43, 9.94], [-2.36, 11.78, 9.94], [-2.36, 9.43, 11.27], [-4.71, 11.79, 12.54], [-2.36, 9.43, 14.98], [-4.71, 11.79, 16.28], [-4.71, 9.43, 17.61], [-2.36, 11.79, 17.61], [-2.36, 9.43, 18.94], [-4.71, 11.79, 20.24], [-2.36, 9.43, 22.68], [-4.71, 11.8, 23.92], [-4.69, 9.5, 25.31], [-2.4, 11.8, 25.33], [-2.36, 9.48, 26.66], [-4.85, 11.99, 27.97], [-11.79, 14.14, 7.23], [-0.0, 2.36, 8.64], [-9.43, 18.86, 9.94], [2.35, 2.35, 9.94], [-11.79, 14.15, 11.27], [0.0, 2.36, 12.54], [-11.79, 14.14, 14.98], [0.0, 2.36, 16.28], [0.0, 0.0, 17.61], [2.36, 2.36, 17.61], [-11.79, 14.14, 18.94], [0.0, 2.36, 20.24], [-11.79, 14.14, 22.68], [-0.02, 2.34, 23.91], [4.68, 4.69, 25.21], [2.31, 2.34, 25.24], [-11.78, 14.08, 26.45], [0.09, 2.04, 27.96], [2.36, 4.71, 7.23], [-0.0, 7.07, 8.64], [0.0, 4.71, 9.94], [2.35, 7.07, 9.94], [2.35, 4.72, 11.27], [0.0, 7.07, 12.54], [2.36, 4.71, 14.98], [0.0, 7.07, 16.28], [0.0, 4.71, 17.61], [2.36, 7.07, 17.61], [2.36, 4.71, 18.94], [0.0, 7.07, 20.24], [2.36, 4.71, 22.68], [-0.0, 7.07, 24.03], [-0.02, 4.62, 25.33], [-2.31, 2.34, 25.31], [2.36, 4.65, 26.57], [0.03, 7.02, 27.76], [-9.27, 15.34, 43.22], [-8.84, 17.91, 43.25], [-9.8, 12.71, 42.85], [-7.25, 16.35, 41.88], [-9.47, 15.24, 40.82], [-12.45, 13.75, 40.34], [-10.01, 12.61, 40.17], [-10.56, 14.7, 38.59], [-9.95, 17.36, 38.48], [-11.09, 12.07, 37.86], [-8.54, 15.68, 36.94], [-10.71, 14.59, 36.02], [-9.02, 17.78, 35.41], [-11.24, 11.96, 35.3], [-11.75, 14.07, 33.67], [-9.32, 12.92, 33.54], [-7.55, 16.15, 33.05], [-9.76, 15.06, 32.02], [-11.87, 13.95, 31.0], [-10.03, 17.32, 30.79], [-7.75, 16.05, 30.64], [2.99, 4.96, 43.22], [-1.3, 2.82, 43.25], [-11.69, 16.48, 42.85], [0.3, 1.26, 41.88], [2.78, 4.86, 40.82], [-0.19, 3.38, 40.34], [-11.9, 16.38, 40.17], [1.7, 4.33, 38.59], [2.31, 6.99, 38.48], [1.17, 1.7, 37.86], [3.72, 5.31, 36.94], [1.55, 4.21, 36.02], [-1.48, 2.7, 35.41], [1.02, 1.58, 35.3], [0.5, 3.68, 33.73], [-11.2, 16.71, 33.6], [0.03, 1.12, 32.94], [2.47, 4.73, 31.99], [0.23, 3.78, 31.11], [2.13, 6.94, 30.71], [-0.27, 1.04, 30.48], [-3.61, 4.02, 43.22], [-3.19, 6.59, 43.25], [0.57, 6.11, 42.85], [-1.59, 5.03, 41.88], [-3.82, 3.92, 40.82], [-2.07, 7.15, 40.34], [0.36, 6.01, 40.17], [-0.18, 8.1, 38.59], [-4.29, 6.04, 38.48], [-0.71, 5.47, 37.86], [-2.88, 4.37, 36.94], [-0.34, 7.99, 36.02], [-3.36, 6.47, 35.41], [-0.87, 5.36, 35.3], [-1.43, 7.44, 33.73], [1.04, 6.3, 33.6], [-1.98, 4.82, 33.11], [0.51, 8.39, 32.11], [-1.65, 7.34, 31.09], [-4.49, 5.88, 30.81], [-2.21, 4.75, 30.69], [-5.5, 7.79, 43.22], [-5.07, 10.37, 43.25], [-1.32, 9.88, 42.85], [-3.47, 8.81, 41.88], [-5.7, 7.69, 40.82], [-3.96, 10.92, 40.34], [-1.52, 9.78, 40.17], [-6.78, 7.16, 38.59], [-6.18, 9.82, 38.48], [-2.6, 9.24, 37.86], [-4.77, 8.14, 36.94], [-6.94, 7.04, 36.02], [-5.25, 10.24, 35.41], [-2.75, 9.13, 35.3], [-3.31, 11.24, 33.73], [-0.9, 10.08, 33.63], [-3.87, 8.57, 33.07], [-6.06, 7.47, 32.05], [-3.45, 10.99, 31.11], [-6.51, 9.6, 30.53], [-4.08, 8.48, 30.64], [-7.39, 11.57, 43.22], [-6.96, 14.14, 43.25], [-7.92, 8.94, 42.85], [-5.36, 12.58, 41.88], [-7.59, 11.46, 40.82], [-5.85, 14.69, 40.34], [-8.12, 8.84, 40.17], [-8.67, 10.93, 38.59], [-8.06, 13.59, 38.48], [-4.49, 13.01, 37.86], [-6.65, 11.91, 36.94], [-8.83, 10.81, 36.02], [-7.13, 14.01, 35.41], [-4.64, 12.9, 35.3], [-9.86, 10.28, 33.72], [-7.41, 9.18, 33.53], [-5.66, 12.38, 32.97], [-7.86, 11.31, 32.02], [-10.02, 10.21, 31.08], [-8.16, 13.48, 30.64], [-5.85, 12.23, 30.5]], "largest_force_eV_per_A": 0.026}, "run_times": ["structure search with the learned potential PET-MAD and D3 (213 atoms): 231 s on 16 vCPUs (AMD EPYC).", "r²SCAN+rVV10 potentials and edges of a bulk crystal in our DFT code (6 atoms): 5 s on 16 vCPUs (Intel Xeon).", "HSE06 band edges of a bulk crystal in our DFT code (6 atoms): 8 s on 16 vCPUs (AMD EPYC).", "r²SCAN+rVV10 relaxation of a slab in our DFT code (213 atoms): 1,034 s on 60 vCPUs (AMD EPYC).", "r²SCAN+rVV10 single point of a slab in our DFT code (213 atoms): 457 s on 60 vCPUs (AMD EPYC).", "r²SCAN+rVV10 relaxation of a slab in our DFT code, 2 runs (105 to 108 atoms): 209 to 786 s each on 16 vCPUs (AMD EPYC, Intel Xeon).", "r²SCAN+rVV10 single point of a slab in our DFT code, 2 runs (105 to 108 atoms): 152 to 205 s each on 16 vCPUs (AMD EPYC)."]}